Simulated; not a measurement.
{"formula": "FrRa2Nb3O10", "space_group": "P4/mmm", "property": "relaxed structure and formation energy", "method": {"name": "r²SCAN", "program": "dft", "known_error": "On oxides and halides in our tests, it missed measured formation enthalpies by 0.07 eV per atom and volumes by 1% on average."}, "notes": ["A learned potential took the relaxation's first steps, and DFT finished it. No distortion of lower symmetry was looked for, except any that an order of spins or orbitals brings, so the crystal may be unstable against one.", "The values with spin–orbit coupling rest on a further run, with no atom moved. All the others leave it out.", "The hull is built from a list of measured and predicted phases of these elements, in the same method. Most of those were relaxed by a learned potential and then loosely by DFT, which in a few left the potential's cell as it was.", "A label such as Nb1 counts that element's sites, in the structure's order.", "Our list of phases has no other structure of this formula, so none was compared.", "Nearly all the compounds of Fr and Ra from which the hull is built are copies of like elements' compounds, so a missing competing phase is likelier than usual.", "The gap in r²SCAN is typically 20 to 30% too narrow, by our tests.", "With spin–orbit coupling a gap in r²SCAN is usually too narrow, so it needn't be nearer the real one than the gap without."], "structure": {"cell": {"a": 3.99, "c": 16.306}, "sites": [["Fr", "1a", 0, 0, 0], ["Ra", "2g", 0, 0, 0.3567], ["Nb", "1d", 0.5, 0.5, 0.5], ["Nb", "2h", 0.5, 0.5, 0.2058], ["O", "2e", 0, 0.5, 0.5], ["O", "2h", 0.5, 0.5, 0.0986], ["O", "2h", 0.5, 0.5, 0.3792], ["O", "4i", 0, 0.5, 0.2302]], "relaxed_in": "r²SCAN", "before_relaxation": {"source": "a guess, made by putting other elements into another crystal's structure, with its cell estimated from like compounds, by learned potentials and a fit to DFT's volumes", "space_group": "P4/mmm", "cell": {"a": 4.013, "c": 15.996}, "sites": [["Fr", "1a", 0, 0, 0], ["Ra", "2g", 0, 0, 0.3564], ["Nb", "1d", 0.5, 0.5, 0.5], ["Nb", "2h", 0.5, 0.5, 0.2039], ["O", "2e", 0, 0.5, 0.5], ["O", "2h", 0.5, 0.5, 0.0941], ["O", "2h", 0.5, 0.5, 0.3762], ["O", "4i", 0, 0.5, 0.2291]]}}, "values": {"formation_energy_eV_per_atom": -2.974, "energy_above_hull_meV_per_atom": 7, "band_gap_eV": 1.96, "gap_is_direct": false, "least_direct_gap_eV": 2.3, "density_g_per_cm3": 7.13, "volume_Å3_per_atom": 16.22, "magnetic_order": "none", "formation_energy_with_spin_orbit_eV_per_atom": -2.974, "band_gap_with_spin_orbit_eV": 1.85, "least_direct_gap_with_spin_orbit_eV": 2.12, "dimensions_of_bonding": 3, "is_polar": false, "nearest_neighbours_Å": {"Nb–O": 1.75, "Ra–O": 2.84, "Fr–O": 3.25}, "neighbours": {"Fr": "8 O at 3.25 Å [FrO₈ cube]", "Ra": "12 O (4 at 2.84, 4 at 2.87 and 4 at 3.07 Å) [RaO₁₂ cuboctahedron]", "Nb1": "6 O (2 at 1.97 and 4 at 1.99 Å) [NbO₆ octahedron]", "Nb2": "6 O (1 at 1.75, 4 at 2.03 and 1 at 2.83 Å) [NbO₅ square pyramid]", "O1": "2 Nb at 1.99 Å (180° apart) and 4 Ra at 3.07 Å", "O2": "1 Nb at 1.75 Å and 4 Fr at 3.25 Å", "O3": "2 Nb at 1.97 and 2.83 Å and 4 Ra at 2.84 Å", "O4": "2 Nb at 2.03 Å (157° apart) and 2 Ra at 2.87 Å"}, "shortest_distances_of_other_pairs_Å": {"Ra–Nb": 3.66, "Fr–Fr": 3.99, "Ra–Ra": 3.99, "Nb–Nb": 3.99}, "lowest_mixture_of_other_formulas": [{"formula": "Ra5Nb4O15", "space_group": "P-3m1", "share_of_atoms": 0.5, "formation_energy_eV_per_atom": -3.122, "structure_is_by_analogy": true}, {"formula": "FrNbO3", "space_group": "P2_1/c", "share_of_atoms": 0.312, "formation_energy_eV_per_atom": -2.693, "structure_is_by_analogy": true}, {"formula": "RaNb2O6", "space_group": "C222_1", "share_of_atoms": 0.188, "formation_energy_eV_per_atom": -3.088, "structure_is_by_analogy": true}], "energy_above_that_mixture_meV_per_atom": 7}, "notes_on_the_results": {"notes": ["Through its 12 O, Ra shares faces with 5 Ra and 8 Nb, and corners with 8 Ra. Through its 6 O, Nb1 shares faces with 8 Ra, and corners with 6 Nb (Nb–O–Nb 180°). Through its 6 O, Nb2 shares faces with 4 Ra, and corners with 5 Nb (Nb–O–Nb 157 to 180°). That count leaves out Fr.", "The formation energy is relative to bcc Fr (a calculated form, as the solid has never been made), bcc Ra, bcc Nb and O₂ molecules.", "The relaxed crystal is itself among the listed phases, one built by analogy with a form of CsBa₂Nb₃O₁₀.", "Francium and radium have no stable isotopes, so this crystal is radioactive.", "No moments survive from a start with parallel spins.", "The band gap is indirect, from A to Z. The least direct gap lies at Γ."]}, "run_times": {"relaxation_and_ground_state": ["The learned potential PET-MAD, first guess at the structure, which DFT may not use (16 atoms): 13 s on 4 vCPUs (AMD EPYC).", "r²SCAN single point, 3 runs (16 atoms): from 15 s (32 k-points) to 82 s (32 k-points, spin-polarised) on 4 vCPUs (Intel Xeon), summing to 2.3 min.", "r²SCAN relaxation (16 atoms, 32 k-points, 9 steps): 91 s on 4 vCPUs (Intel Xeon).", "r²SCAN single point with band energies, 4 runs (16 atoms, 32 k-points): from 17 s (bands at 11 k-points) to 36 s (bands at 41 k-points) on 4 vCPUs (Intel Xeon), summing to 92 s.", "r²SCAN+SOC single point with band energies, 2 runs (16 atoms, 32 k-points): 34 s (bands at 12 k-points) and 3.1 min (with a search for the band edges over many further k-points) on 16 vCPUs (AMD EPYC).", "Together these used 81 vCPU-minutes."]}}